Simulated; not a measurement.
{"property": "how strain changes a point defect's energies", "host": "silicon", "formula": "Si", "defect": "Al on a site of Si paired with an interstitial Cu", "symbol": "Al_Si–Cu_i", "method": "Plane-wave PAW DFT, in a supercell of 256 sites with one k-point away from Γ, Gaussian smearing of 0.01 eV and no symmetry, at 0 K and without vibrations, dispersion or spin–orbit coupling. Each charge starts from its own lowest site, structure and spin, which a search of many sites, rebonded shapes and random moves had found in r²SCAN and HSE06, without strain and with an older build. HSE06 relaxed the atoms to 0.005 eV/Å without strain, and to 0.01 at each strain of the series. DD-r²SCAN and r²SCAN each moved the atoms again, without strain. Each method has its own lattice and elastic constants, and its cutoff's middle is 390 eV in HSE06, 450 eV in DD-r²SCAN and 450 eV in r²SCAN. DD-r²SCAN is a dielectric-dependent global hybrid on r²SCAN, whose 8.5% of exact exchange is the inverse of r²SCAN's optical permittivity. G₀W₀ gives only the slope of the host's gap, on r²SCAN's orbitals and lattice and among 6×6×6 k-points, and warned that its gap or screening isn't converged. Each relaxed cell was searched for lower electronic states. A strained one starts from the unstrained structure and magnetic order, so another form may come lower under strain. Dipoles come from the stress less the perfect supercell's, averaged over the defect's own symmetry.", "known_error": "Against measurements, and as a share of their mean size, HSE06 missed the volumes of 12 dopants in Si, Ge, GaAs and diamond by 20% on average, the pressure shifts of 16 levels in Si, Ge, GaAs and InP by 19%, and the traceless dipoles of 6 defects in Si and diamond by 26%, with every clear sign right. Most of those levels' shifts are largely the band's own. No other host was checked, and so no oxide or nitride.", "definitions": "Strain and stress are positive in tension. The conventional cell's a lies along x and its b in the plane of x and y, and tensors are listed as xx, yy, zz, yz, xz and xy. The elastic dipole is minus the formation energy's slope in the strain, with the atoms' chemical potentials fixed. The relaxation volume is that energy's slope in the pressure, where 1 Å³ is 6.24 meV/GPa. It's the crystal's change of volume at a fixed number of sites. An atom's listed neighbours are only its nearest, and may leave out bonds that are over about a tenth longer. Under biaxial strain the crystal is a film on the named plane with a free face, and under uniaxial stress a bar along the named direction with free sides, both by linear elasticity. Slopes are for the printed orientation under each equivalent plane or direction. The series takes at each sign the one that lowers the energy most, as if the defect could turn.", "notes": [], "host_crystal": {"space_group": "Fd-3m", "a_b_c_Å": {"HSE06": [5.439, 5.439, 5.439], "DD-r²SCAN": [5.438, 5.438, 5.438], "r²SCAN": [5.444, 5.444, 5.444]}, "volume_per_atom_Å3": {"HSE06": 20.11, "DD-r²SCAN": 20.1, "r²SCAN": 20.17}, "bulk_modulus_GPa": {"HSE06": 98, "DD-r²SCAN": 99, "r²SCAN": 97}, "elastic_constants_in_HSE06_GPa": {"C11": 169, "C12": 63, "C44": 81}, "band_gap_eV": {"HSE06": 1.14, "DD-r²SCAN": 1.13, "r²SCAN": 0.77}, "gap_under_pressure_meV_per_GPa": {"HSE06": -17.8, "DD-r²SCAN": -17.0, "r²SCAN": -17.7, "G₀W₀": -15.4}}, "states": [{"charge": 0, "net_spin_μB": 0, "structure_in_HSE06": {"point_group_within_0.04_Å": "3m", "in_words": "One Al has 4 Si at 2.36 to 2.48 Å and 1 Cu at 2.38 Å, and lies 0.20 Å from a site of Si, which in the perfect crystal has 4 neighbours at a mean 2.35 Å. One Cu lies between the sites, with 1 Al at 2.38 Å, 3 Si at 2.50 Å, 3 Si at 2.65 Å and 3 Si at 2.84 Å.", "nearest_atoms_Å": ["Al -0.69 0.69 -0.69", "Cu 0.69 -0.69 0.69", "Si -2.05 2.05 -2.05", "Si 0.81 1.96 0.81", "Si -1.96 -0.82 0.81", "Si 0.81 -0.82 -1.96", "Si -0.61 -2.20 2.20", "Si 2.20 0.61 2.20", "Si 2.20 -2.20 -0.61", "Si 0.79 -0.79 3.52", "Si 0.79 -3.52 0.79", "Si 3.52 -0.79 0.79"]}, "Bader_charges_and_volumes_in_HSE06": "Al +1.92 e and 7.7 Å³; Cu +0.10 e and 12.9 Å³", "elastic_dipole_eV": {"HSE06": [6.3, 6.3, 6.3, -0.8, 0.8, -0.8], "DD-r²SCAN": [6.0, 6.0, 6.0, -0.9, 0.9, -0.9], "r²SCAN": [5.7, 5.7, 5.7, -0.9, 0.9, -0.9]}, "relaxation_volume_Å3": {"HSE06": 10.4, "DD-r²SCAN": 9.7, "r²SCAN": 9.5}, "slopes_of_the_formation_energy": {"meV_per_%_of_biaxial_strain": {"(0 0 1), (0 1 0), (1 0 0)": {"HSE06": -80, "DD-r²SCAN": -76, "r²SCAN": -73}}, "meV_per_%_of_strain_under_uniaxial_stress": {"[1 1 0], [1 0 -1], [0 1 1]": {"HSE06": -28, "DD-r²SCAN": -26, "r²SCAN": -24}, "[1 -1 0], [1 0 1], [0 1 -1]": {"HSE06": -46, "DD-r²SCAN": -45, "r²SCAN": -44}}}}], "agreement_of_the_methods": "Each of the defect's volumes and slopes has 3 methods. Of the 4 that aren't close to zero, they agree on every sign, and their range is a median 8% of the largest size.", "series_in_HSE06": {"hydrostatic_pressure": {"volume_change_%": [-1.5, 0.0, 1.5], "pressure_GPa": [1.52, 0.0, -1.42], "band_gap_eV": [1.109, 1.136, 1.162], "charge_0": {"change_in_formation_energy_meV": [96, 0, -94], "mean_distance_from_Al_to_its_4_nearest_Si_Å": [2.437, 2.448, 2.459], "mean_distance_from_Cu_to_its_1_nearest_Al_Å": [2.371, 2.377, 2.383]}}, "biaxial_strain_on_(0 0 1)_unless_another_is_named": {"strain_%": [-2.0, -1.0, 0.0, 1.0, 2.0], "stress_GPa": [-3.92, -1.9, 0.0, 1.8, 3.49], "volume_change_per_unit_strain": 1.26, "band_gap_eV": [0.89, 1.015, 1.136, 0.965, 0.799], "charge_0": {"change_in_formation_energy_meV": [154, 78, 0, -81, -165], "mean_distance_from_Al_to_its_4_nearest_Si_Å": [2.43, 2.439, 2.448, 2.457, 2.467], "mean_distance_from_Cu_to_its_1_nearest_Al_Å": [2.369, 2.373, 2.377, 2.381, 2.384]}}, "uniaxial_stress_along_[1 1 0]_unless_another_is_named": {"strain_%": [-1.0, 0.0, 1.0], "stress_GPa": [-1.76, 0.0, 1.7], "volume_change_per_unit_strain": 0.59, "band_gap_eV": [1.027, 1.136, 1.048], "charge_0": {"direction": ["[1 1 0]", null, "[1 -1 0]"], "change_in_formation_energy_meV": [27, 0, -47], "mean_distance_from_Al_to_its_4_nearest_Si_Å": [2.444, 2.448, 2.453], "mean_distance_from_Cu_to_its_1_nearest_Al_Å": [2.373, 2.377, 2.378]}}}, "run_times": ["HSE06 relaxation and search for lower states of the perfect supercell, in the DFT code (256 atoms): 30 s on one H200.", "HSE06 relaxation and search for lower states, in the DFT code (257 atoms): 40 s on one H200.", "HSE06 relaxations and searches for lower states under strain of the perfect supercell, in the DFT code, 2 runs (256 atoms): 59 to 105 s each on one H100.", "HSE06 relaxations and searches for lower states under strain of the perfect supercell, in the DFT code, 2 runs (256 atoms): 61 to 65 s each on one H200.", "HSE06 relaxations and searches for lower states under strain, in the DFT code (257 atoms): 277 s on one H200.", "DD-r²SCAN relaxation and search for lower states of the perfect supercell, in the DFT code (256 atoms): 47 s on one H200.", "DD-r²SCAN relaxation and search for lower states, in the DFT code (257 atoms): 54 s on one H200.", "r²SCAN relaxation and search for lower states of the perfect supercell, in the DFT code (256 atoms): 158 s on 16 vCPUs (AMD EPYC).", "r²SCAN relaxation and search for lower states, in the DFT code (257 atoms): 262 s on 16 vCPUs (AMD EPYC)."]}